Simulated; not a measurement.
{"material": "Pnma Sb₂S₃(100) on I-42d AgGaTe₂(101)", "family": "junctions of semiconductors and insulators", "design": {"substrate": "AgGaTe2", "film": "Sb2S3", "fit": 1}, "method": "One abrupt interface between two stoichiometric slabs in vacuum, at 0 K, with the film strained to the substrate. Indices are on the axes of each space group's standard setting. Each crystal was relaxed beforehand in r²SCAN+rVV10 in VASP. The learned potential PET-MAD ranked its faces and endings, and with D3 chose the arrangement, and but for magnetic metals and some other magnets set the film's thinning and inner displacements and each slab's far face, which DFT holds as they are. r²SCAN+rVV10 in our DFT code (PAW, 480 eV, dipole correction) relaxed up to 6 Å on each side of the interface, and the same atoms of each slab alone, for up to three pairs of endings. The values are those of the pair with the highest work of separation less the cost of its two cuts, which is the potential's less what the bare slabs gain in DFT. Band edges are those of the unstrained bulk crystals in HSE06, plus any spin–orbit shift from r²SCAN in VASP, lined up by the atoms' potentials in each slab's middle, and followed to the interface along any field there.", "check_against_measurements": {"summary": "The valence offsets were compared with published measurements on 103 pairs, whatever face was measured, and the conduction offsets on 40, many of them derived from measured gaps. They were 0.91 and 0.93 eV off (root mean square). Half of the valence offsets were within 0.38 eV, but 19 missed by over 1 eV, and the worst by 3.9 eV. Sorted afterwards, those with a face that is said to be made neutral by a partly filled plane, or with a warning of a field, did no better than predicting no change, and those with a gap of over 6 eV were about 1.2 eV off. The work and the dipole are unchecked. About a fifth of the library was added after this comparison: most of its magnets, ordered alloys and semimetals, every crystal of over 24 atoms, and those with Pr, Nd or a noble gas.", "properties": {"valence offset": {"bar": "missed, with a mean error in a change of 0.92 eV, against a bar of 0.35 and 1.76 for predicting no change", "least_change_taken_as_resolved": "0.95 eV"}, "conduction offset": {"bar": "missed, with a mean error in a change of 0.70 eV, against a bar of 0.35 and 1.42 for predicting no change", "least_change_taken_as_resolved": "0.95 eV"}}}, "known_limit": "Our DFT code often warns that a k-mesh, which is shifted off Γ, lacks the crystal's symmetry. For 107 bulk crystals with that warning, the HSE06 gaps were within 0.1 eV of VASP's. Its effect on the slabs is untested.", "warnings": ["Nothing tests how far the two crystals would react in time, or whether this interface could be grown. Other faces, endings or oxygen contents can give very different values."], "caution": "Some of these results are doubtful; see the notes after them.", "substrate": {"formula": "AgGaTe2", "space_group": "I-42d", "lattice_lengths_A": [6.32, 6.32, 12.068], "face": "(101)", "cells_in_the_ending": 1, "outer_planes_before_relaxing": "Ag, Te at 0.7 Å, Ag at 1.4 Å, Te at 2.2 Å", "on_the_relaxed_bare_face": "each element's outermost atom lies at a depth of 0.0 Å for Te, 0.7 Å for Ag and 2.4 Å for Ga", "hse06_gap_eV": 1.06, "r2scan_rvv10_gap_without_spin_orbit_coupling_eV": 0.77, "spin_orbit_coupling_included": true, "bare_ionisation_energy_eV": 5.12, "bare_electron_affinity_eV": 4.06}, "film": {"formula": "Sb2S3", "space_group": "Pnma", "lattice_lengths_A": [11.443, 3.839, 11.22], "face": "(100)", "cells_in_the_ending": 1, "outer_planes_before_relaxing": "S, SbS at 0.8 Å, SbS at 1.9 Å, SbS at 2.8 Å", "on_the_relaxed_bare_face": "each element's outermost atom lies at a depth of 0.0 Å for S and 0.7 Å for Sb", "note": "The lattice lengths are the unstrained crystal's, and the bare levels the strained film's.", "hse06_gap_eV": 1.78, "r2scan_rvv10_gap_without_spin_orbit_coupling_eV": 1.47, "spin_orbit_coupling_included": true, "bare_ionisation_energy_eV": 5.8, "bare_electron_affinity_eV": 4.01}, "fit": "3 cells of Sb₂S₃(100) on 3 of AgGaTe₂(101), with [010] along [1-3-1], in 129.1 Å² and 216 atoms; the film is strained by +1.6% and −1.6% in the plane and +0.1% along its normal", "values": {"valence_offset_eV": -1.01, "conduction_offset_eV": -0.29, "work_of_separation_J_per_m2": 0.22, "shortest_distance_across_A": 2.66, "interface_dipole_eV": -0.33, "alignment": "staggered (type II), with the lower conduction edge in Sb₂S₃ and the higher valence edge in AgGaTe₂"}, "standard_errors": {"valence_offset_eV": 0.09, "conduction_offset_eV": 0.09, "interface_dipole_eV": 0.04, "shortest_distance_across_A": 0.12}, "definitions": {"valence_offset_eV": "The film's valence edge less the substrate's.", "conduction_offset_eV": "The film's conduction edge less the substrate's.", "work_of_separation_J_per_m2": "The energy to part the interface into two relaxed slabs, with the film still strained.", "shortest_distance_across_A": "The shortest distance between an atom of the substrate and one of the film.", "interface_dipole_eV": "How far joining raises the film's levels against the substrate's, from where a common vacuum level puts them.", "standard_errors": "Rough allowances for tied endings, a field in a slab, charge in r²SCAN's bands or a semimetal's gap on the k-mesh. They aren't statistical, and leave out the method's own error."}, "search": ["the learned potential PET-MAD, with D3's dispersion, relaxed 64 placings of 2 pairs of endings, and has a work of separation of 0.24 J/m² for this one", "AgGaTe₂ ends, before relaxing and in one cell of its face, in Ag, Te at 0.7 Å, Ag at 1.4 Å, Te at 2.2 Å", "Sb₂S₃ ends, before relaxing and in one cell of its face, in S, SbS at 0.8 Å, SbS at 1.9 Å, SbS at 2.8 Å"], "other_endings": ["in the same DFT with AgGaTe₂ ending in Te, Ga at 0.6 Å, Te at 1.3 Å, Ga at 2.0 Å, which ranks 0.01 J/m² behind: valence offset −0.83 eV, conduction offset −0.11 eV, dipole −0.26 eV and work of separation 0.21 J/m², with a bare ionisation energy of 5.22 eV for AgGaTe₂ and S–Ga nearest across (its joined cell's furthest atom, of Te, moved 0.91 Å)", "another pair of endings ties with the first, in this ranking or in the potential's alone, so its values could have come first"], "bonding": "shortest distance across 2.66 Å (S–Ag, the film's atom first); contacts within 1.17 times their covalent radii and 0.7 Å of both atoms' shortest: S–Ag 2.3 per nm² at 2.66–2.85 Å", "structure": {"cell_A": [[9.479, 6.811, 0.0], [-9.479, 6.811, 0.0], [0.0, 0.0, 60.48]], "symbols": "Te Ga Te Ga Te Ag Te Ag Te Ga Te Ga Te Ag Te Ag Te Ga Te Ga Te Ag Te Ag Te Ga Te Ga Te Ag Te Ag Te Ga Te Ga Te Ag Te Ag Te Ga Te Ga Te Ag Te Ag Te Ga Te Ga Te Ag Te Ag Te Ga Te Ga Te Ag Te Ag Te Ga Te Ga Te Ag Te Ag Te Ga Te Ga Te Ag Te Ag Te Ga Te Ga Te Ag Te Ag Te Ga Te Ga Te Ag Te Ag S Sb S S Sb Sb S S Sb S S Sb S S Sb Sb S S Sb S S Sb S S Sb Sb S S Sb S S Sb S S Sb Sb S S Sb S S Sb S S Sb Sb S S Sb S S Sb S S Sb Sb S S Sb S S Sb S S Sb Sb S S Sb S S Sb S S Sb Sb S S Sb S S Sb S S Sb Sb S S Sb S S Sb S S Sb Sb S S Sb S S Sb S S Sb Sb S S Sb S S Sb S S Sb Sb S S Sb S", "substrate_atoms": 96, "positions_from_the_learned_potential_A": [[-1.5, 8.07, 7.73], [-0.39, 10.02, 8.94], [-4.73, 5.49, 8.67], [3.13, 7.41, 9.6], [1.7, 9.55, 10.36], [-6.18, 4.96, 10.98], [-1.73, 6.87, 11.74], [-0.03, 8.94, 12.44], [-4.74, 4.28, 13.26], [0.0, 13.1, 13.86], [1.69, 8.36, 14.56], [3.16, 10.43, 15.26], [1.58, 12.45, 15.86], [-0.0, 7.76, 16.66], [-1.69, 9.83, 17.36], [-0.0, 11.9, 18.06], [1.58, 7.21, 18.85], [3.16, 9.22, 19.45], [1.69, 11.29, 20.15], [-6.32, 6.55, 20.85], [-1.58, 8.57, 21.46], [-0.0, 10.69, 22.25], [-4.85, 5.95, 22.95], [3.16, 8.02, 23.65], [1.57, 10.15, 24.51], [-6.36, 5.38, 25.05], [-1.31, 7.48, 25.66], [0.1, 9.51, 26.64], [-4.62, 4.88, 26.97], [-3.28, 7.45, 27.45], [1.02, 8.78, 28.99], [3.09, 10.23, 28.29], [1.66, 1.26, 7.73], [2.77, 3.21, 8.94], [-1.57, 12.3, 8.67], [-3.19, 7.41, 9.6], [-4.62, 9.55, 10.36], [6.46, 4.96, 10.98], [-8.05, 6.87, 11.74], [-6.35, 8.94, 12.44], [-1.58, 11.09, 13.26], [3.16, 6.29, 13.86], [-4.63, 8.36, 14.56], [-3.16, 10.43, 15.26], [4.74, 5.64, 15.86], [-6.32, 7.76, 16.66], [1.47, 3.02, 17.36], [3.16, 5.09, 18.06], [-4.74, 7.21, 18.85], [-3.16, 9.22, 19.45], [4.85, 4.48, 20.15], [6.32, 6.55, 20.85], [1.58, 1.76, 21.46], [3.16, 3.88, 22.25], [7.79, 5.95, 22.95], [-3.16, 8.02, 23.65], [-4.7, 10.16, 24.4], [6.36, 5.32, 25.11], [-7.79, 7.47, 25.74], [3.32, 2.66, 26.46], [-1.6, 11.48, 27.19], [-0.42, 0.38, 27.47], [-5.3, 8.59, 28.7], [-3.07, 10.16, 29.15], [4.82, 8.07, 7.73], [-3.55, 3.21, 8.94], [1.59, 5.49, 8.67], [-0.03, 0.6, 9.6], [-1.46, 2.74, 10.36], [0.14, 4.96, 10.98], [4.59, 6.87, 11.74], [6.29, 8.94, 12.44], [1.58, 4.28, 13.26], [-3.16, 6.29, 13.86], [-1.47, 1.55, 14.56], [-0.0, 3.62, 15.26], [-1.58, 5.64, 15.86], [6.32, 7.76, 16.66], [4.63, 9.83, 17.36], [-3.16, 5.09, 18.06], [7.9, 7.21, 18.85], [-0.0, 2.41, 19.45], [-1.47, 4.48, 20.15], [-0.0, 6.55, 20.85], [4.74, 8.57, 21.46], [-3.16, 3.88, 22.25], [1.47, 5.95, 22.95], [-0.0, 1.21, 23.65], [-1.51, 3.38, 24.38], [0.09, 5.32, 25.11], [4.86, 7.43, 25.73], [-3.17, 2.78, 26.3], [1.75, 4.74, 27.07], [2.87, 7.34, 27.61], [-2.23, 2.11, 28.58], [0.35, 2.96, 28.58], [-0.1, 7.92, 52.75], [0.54, 10.38, 52.08], [3.1, 6.75, 51.99], [-5.29, 8.51, 50.93], [0.89, 6.48, 50.78], [4.57, 4.57, 50.1], [1.05, 9.67, 49.8], [2.21, 4.52, 49.06], [-4.68, 7.66, 48.7], [-4.12, 10.22, 48.03], [0.65, 6.79, 47.04], [3.23, 6.52, 46.39], [0.67, 10.15, 46.11], [2.66, 3.93, 45.27], [-0.2, 8.03, 45.0], [-3.96, 10.05, 44.38], [2.64, 7.32, 44.13], [-4.82, 7.91, 43.29], [2.07, 4.73, 43.01], [4.65, 4.48, 42.34], [-0.09, 7.88, 41.31], [0.49, 10.41, 40.67], [3.07, 6.8, 40.39], [-5.26, 8.47, 39.54], [0.78, 6.63, 39.27], [4.54, 4.63, 38.65], [1.07, 9.62, 38.4], [2.23, 4.5, 37.55], [-4.67, 7.66, 37.27], [-4.09, 10.2, 36.61], [0.6, 6.78, 35.56], [3.23, 6.5, 34.93], [0.61, 10.11, 34.54], [2.62, 4.07, 33.79], [-0.16, 7.99, 33.48], [-3.8, 9.8, 32.99], [2.63, 7.46, 32.72], [-4.8, 7.84, 31.8], [2.07, 4.76, 31.49], [4.62, 4.63, 30.9], [3.06, 10.19, 52.75], [-5.78, 5.84, 52.08], [6.26, 9.02, 51.99], [-2.13, 10.78, 50.93], [4.05, 8.75, 50.78], [7.73, 6.84, 50.1], [-5.27, 5.13, 49.8], [5.37, 6.79, 49.06], [-1.52, 9.93, 48.7], [-0.96, 12.49, 48.03], [3.81, 9.06, 47.04], [6.39, 8.79, 46.39], [-5.65, 5.61, 46.11], [5.82, 6.2, 45.27], [2.96, 10.3, 45.0], [-0.8, 12.32, 44.38], [-3.68, 2.78, 44.13], [-1.66, 10.18, 43.29], [5.23, 7.0, 43.01], [7.81, 6.75, 42.34], [3.07, 10.15, 41.31], [-5.83, 5.87, 40.67], [6.23, 9.07, 40.39], [-2.1, 10.74, 39.54], [3.94, 8.9, 39.27], [7.7, 6.9, 38.65], [-5.25, 5.08, 38.4], [5.39, 6.77, 37.55], [-1.51, 9.94, 37.27], [-0.93, 12.47, 36.61], [3.77, 9.11, 35.62], [6.39, 8.77, 34.98], [-5.69, 5.67, 34.59], [5.79, 6.33, 33.83], [2.98, 10.11, 33.51], [-0.74, 12.22, 32.82], [-3.71, 2.91, 32.78], [-1.73, 10.06, 31.59], [5.31, 7.0, 31.51], [7.81, 6.7, 30.9], [-3.26, 5.65, 52.75], [-2.62, 8.11, 52.08], [-0.06, 4.48, 51.99], [-8.45, 6.24, 50.93], [-2.27, 4.21, 50.78], [1.41, 2.3, 50.1], [-2.11, 7.4, 49.8], [-0.95, 2.25, 49.06], [1.64, 12.2, 48.7], [-7.28, 7.95, 48.03], [-2.51, 4.52, 47.04], [0.07, 4.25, 46.39], [-2.49, 7.88, 46.11], [-0.5, 1.66, 45.27], [-3.36, 5.76, 45.0], [-7.12, 7.78, 44.38], [-0.52, 5.05, 44.13], [1.5, 12.45, 43.29], [-1.09, 2.46, 43.01], [1.49, 2.21, 42.34], [-3.25, 5.61, 41.31], [-2.67, 8.14, 40.67], [-0.09, 4.53, 40.39], [-8.42, 6.2, 39.54], [-2.38, 4.36, 39.27], [1.38, 2.36, 38.65], [-2.09, 7.35, 38.4], [-0.93, 2.23, 37.55], [1.65, 12.21, 37.27], [-7.25, 7.93, 36.61], [-2.52, 4.59, 35.64], [0.1, 4.25, 34.97], [-2.5, 7.98, 34.57], [-0.53, 1.62, 33.94], [-3.3, 5.64, 33.55], [-6.93, 7.44, 33.09], [-0.57, 5.02, 32.7], [1.51, 12.49, 31.67], [-1.04, 2.49, 31.7], [1.43, 2.37, 30.9]], "relaxed_positions_A": [[-1.5, 8.07, 7.73], [-0.39, 10.02, 8.94], [-4.73, 5.49, 8.67], [3.13, 7.41, 9.6], [1.7, 9.55, 10.36], [-6.18, 4.96, 10.98], [-1.73, 6.87, 11.74], [-0.03, 8.94, 12.44], [-4.74, 4.28, 13.26], [0.0, 13.1, 13.86], [1.69, 8.36, 14.56], [3.16, 10.43, 15.26], [1.58, 12.45, 15.86], [0.0, 7.76, 16.66], [-1.69, 9.83, 17.36], [0.0, 11.9, 18.06], [1.58, 7.21, 18.85], [3.16, 9.22, 19.45], [1.69, 11.29, 20.15], [-6.32, 6.55, 20.85], [-1.58, 8.57, 21.46], [0.0, 10.69, 22.25], [-4.85, 5.95, 22.95], [3.16, 8.02, 23.65], [1.58, 10.16, 24.52], [-6.36, 5.39, 25.05], [-1.3, 7.49, 25.67], [0.13, 9.51, 26.64], [-4.63, 4.85, 26.96], [-3.28, 7.39, 27.42], [1.02, 8.77, 29.0], [3.1, 10.2, 28.29], [1.66, 1.26, 7.73], [2.77, 3.21, 8.94], [-1.57, 12.3, 8.67], [-3.19, 7.41, 9.6], [-4.62, 9.55, 10.36], [6.46, 4.96, 10.98], [-8.05, 6.87, 11.74], [-6.35, 8.94, 12.44], [-1.58, 11.09, 13.26], [3.16, 6.29, 13.86], [-4.63, 8.36, 14.56], [-3.16, 10.43, 15.26], [4.74, 5.64, 15.86], [-6.32, 7.76, 16.66], [1.47, 3.02, 17.36], [3.16, 5.09, 18.06], [-4.74, 7.21, 18.85], [-3.16, 9.22, 19.45], [4.85, 4.48, 20.15], [6.32, 6.55, 20.85], [1.58, 1.76, 21.46], [3.16, 3.88, 22.25], [7.79, 5.95, 22.95], [-3.16, 8.02, 23.65], [-4.69, 10.16, 24.4], [6.36, 5.33, 25.1], [-7.79, 7.49, 25.75], [3.34, 2.66, 26.45], [-1.57, 11.5, 27.17], [-0.41, 0.39, 27.46], [-5.26, 8.61, 28.68], [-3.04, 10.16, 29.07], [4.82, 8.07, 7.73], [-3.55, 3.21, 8.94], [1.59, 5.49, 8.67], [-0.03, 0.6, 9.6], [-1.46, 2.74, 10.36], [0.14, 4.96, 10.98], [4.59, 6.87, 11.74], [6.29, 8.94, 12.44], [1.58, 4.28, 13.26], [-3.16, 6.29, 13.86], [-1.47, 1.55, 14.56], [0.0, 3.62, 15.26], [-1.58, 5.64, 15.86], [6.32, 7.76, 16.66], [4.63, 9.83, 17.36], [-3.16, 5.09, 18.06], [7.9, 7.21, 18.85], [0.0, 2.41, 19.45], [-1.47, 4.48, 20.15], [0.0, 6.55, 20.85], [4.74, 8.57, 21.46], [-3.16, 3.88, 22.25], [1.47, 5.95, 22.95], [0.0, 1.21, 23.65], [-1.51, 3.38, 24.38], [0.09, 5.33, 25.11], [4.86, 7.43, 25.73], [-3.17, 2.78, 26.28], [1.75, 4.72, 27.07], [2.87, 7.32, 27.6], [-2.24, 2.12, 28.58], [0.33, 2.97, 28.55], [-0.1, 7.93, 52.76], [0.54, 10.39, 52.08], [3.09, 6.75, 51.99], [-5.29, 8.51, 50.93], [0.88, 6.49, 50.79], [4.56, 4.58, 50.1], [1.04, 9.68, 49.81], [2.2, 4.53, 49.06], [-4.69, 7.66, 48.71], [-4.13, 10.23, 48.03], [0.64, 6.8, 47.05], [3.22, 6.53, 46.39], [0.66, 10.16, 46.11], [2.65, 3.94, 45.28], [-0.21, 8.04, 45.01], [-3.97, 10.06, 44.39], [2.64, 7.33, 44.13], [-4.82, 7.92, 43.29], [2.07, 4.74, 43.01], [4.64, 4.48, 42.35], [-0.09, 7.88, 41.31], [0.49, 10.42, 40.68], [3.06, 6.8, 40.39], [-5.26, 8.47, 39.54], [0.78, 6.64, 39.27], [4.53, 4.63, 38.66], [1.07, 9.63, 38.41], [2.22, 4.5, 37.56], [-4.68, 7.67, 37.28], [-4.1, 10.21, 36.61], [0.61, 6.79, 35.58], [3.23, 6.52, 34.93], [0.6, 10.13, 34.57], [2.62, 4.06, 33.79], [-0.19, 7.99, 33.52], [-3.87, 9.9, 32.92], [2.63, 7.44, 32.72], [-4.8, 7.83, 31.83], [2.06, 4.73, 31.5], [4.64, 4.59, 30.91], [3.06, 10.2, 52.76], [-5.78, 5.85, 52.08], [6.25, 9.03, 51.99], [-2.13, 10.78, 50.93], [4.04, 8.76, 50.79], [7.72, 6.85, 50.1], [-5.28, 5.14, 49.81], [5.36, 6.8, 49.06], [-1.53, 9.93, 48.71], [-0.97, 12.5, 48.03], [3.8, 9.07, 47.05], [6.38, 8.8, 46.39], [-5.66, 5.62, 46.11], [5.81, 6.21, 45.28], [2.95, 10.31, 45.01], [-0.81, 12.33, 44.39], [-3.68, 2.79, 44.13], [-1.66, 10.19, 43.29], [5.23, 7.01, 43.01], [7.8, 6.76, 42.35], [3.07, 10.15, 41.31], [-5.83, 5.88, 40.68], [6.22, 9.07, 40.39], [-2.1, 10.74, 39.54], [3.94, 8.91, 39.27], [7.69, 6.9, 38.66], [-5.25, 5.09, 38.41], [5.38, 6.77, 37.56], [-1.52, 9.94, 37.28], [-0.94, 12.48, 36.61], [3.77, 9.11, 35.63], [6.4, 8.77, 34.97], [-5.71, 5.67, 34.61], [5.8, 6.31, 33.84], [2.97, 10.15, 33.53], [-0.75, 12.19, 32.83], [-3.71, 2.85, 32.76], [-1.73, 10.09, 31.59], [5.31, 7.02, 31.53], [7.81, 6.71, 30.91], [-3.26, 5.66, 52.76], [-2.62, 8.12, 52.08], [-0.07, 4.48, 51.99], [-8.45, 6.24, 50.93], [-2.28, 4.22, 50.79], [1.4, 2.31, 50.1], [-2.12, 7.41, 49.81], [-0.96, 2.26, 49.06], [1.63, 12.2, 48.71], [-7.29, 7.96, 48.03], [-2.52, 4.53, 47.05], [0.06, 4.26, 46.39], [-2.5, 7.89, 46.11], [-0.51, 1.67, 45.28], [-3.37, 5.77, 45.01], [-7.13, 7.79, 44.39], [-0.52, 5.06, 44.13], [1.5, 12.46, 43.29], [-1.09, 2.47, 43.01], [1.48, 2.21, 42.35], [-3.25, 5.61, 41.31], [-2.67, 8.15, 40.68], [-0.1, 4.53, 40.39], [-8.42, 6.2, 39.54], [-2.38, 4.37, 39.27], [1.37, 2.36, 38.66], [-2.09, 7.36, 38.41], [-0.94, 2.23, 37.56], [1.64, 12.21, 37.28], [-7.26, 7.93, 36.61], [-2.52, 4.57, 35.64], [0.08, 4.24, 34.97], [-2.51, 7.96, 34.6], [-0.53, 1.63, 33.96], [-3.33, 5.71, 33.58], [-6.97, 7.48, 33.03], [-0.56, 5.03, 32.71], [1.51, 12.45, 31.67], [-1.04, 2.46, 31.69], [1.44, 2.33, 30.88]], "largest_force_eV_per_A": 0.037}, "notes_on_the_results": {"warnings": ["The joined cell has rearranged, moving an atom of Ag in AgGaTe₂ by 1.4 Å, and another search could end elsewhere.", "Alone, the slab of AgGaTe₂ has rearranged, moving an atom of Ag by 1.3 Å, much as in the joined cell. Its bare levels are that slab's, and the work is measured against it."]}, "run_times": ["structure search with the learned potential PET-MAD and D3 (216 atoms): 719 s on 16 vCPUs (AMD EPYC).", "r²SCAN+rVV10 potentials and edges of a bulk crystal in our DFT code, 2 runs (8 to 20 atoms): 6 to 8 s each on 16 vCPUs (AMD EPYC).", "HSE06 band edges of a bulk crystal in our DFT code, 2 runs (8 to 20 atoms): 13 to 18 s each on 16 vCPUs (AMD EPYC).", "r²SCAN+rVV10 relaxation of a slab in our DFT code, 5 runs (96 to 216 atoms): 154 to 792 s each on 16 vCPUs (AMD EPYC, Intel Xeon).", "r²SCAN+rVV10 single point of a slab in our DFT code, 5 runs (96 to 216 atoms): 69 to 410 s each on 16 vCPUs (AMD EPYC, Intel Xeon)."]}